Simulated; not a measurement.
{"material": "amorphous Si₉₁Mg₉ oxynitride with 36% N", "family": "silicate, aluminate and oxynitride glasses", "design": {"Al": 0, "Mg": 9, "Sr": 0, "La": 0, "Y": 0, "Sc": 0, "Ta": 0, "Ti": 0, "nitrogen": 36}, "nominal_atomic_percent": {"Si": 34.75, "Mg": 3.44, "O": 39.56, "N": 22.25}, "method": "One small cell of this glass, which a learned potential quenched from the melt. r²SCAN in the DFT code relaxed the atoms without spin, in a cell whose volume the potential had set, and HSE06 was run on the result. A gap lies between a cell's highest filled and lowest empty levels at Γ, so tail and defect states count. The formation energy is from the elements' crystals and O₂ and N₂ molecules, with no correction. The quench is many orders of magnitude faster than any real melt's, and the glass has no hydrogen or pores, so a deposited film may be denser or lighter. This composition may crystallise, unmix or lose nitrogen when it is really melted.", "check_against_measurements": "None of these values has been checked against measurements.", "atoms_in_the_cell": {"Mg": 3, "N": 18, "O": 32, "Si": 28}, "shows_crystalline_order": false, "formation_energy_ev_per_atom": -2.158, "r2scan_gap_ev": 3.512, "hse06_gap_ev": 4.433, "relaxation": {"converged": true, "steps": 8, "energy_change_ev": -0.136, "largest_force_left_ev_per_angstrom": 0.022}, "structure_from_the_learned_potential": {"cubic_cell_side_angstrom": 10.095, "positions_angstrom": {"Mg": [[6.594, 8.887, 7.375], [6.04, 3.402, 7.512], [3.308, 0.396, 1.109]], "N": [[5.633, 0.031, 3.947], [5.374, 1.028, 1.175], [3.801, 8.63, 0.675], [9.076, 8.708, 0.477], [3.812, 6.29, 10.021], [4.378, 2.461, 6.524], [0.218, 5.449, 6.719], [7.673, 9.097, 5.514], [3.462, 6.455, 2.764], [8.998, 1.523, 0.362], [7.712, 1.021, 3.167], [5.117, 4.563, 1.619], [7.672, 3.516, 1.835], [2.193, 0.499, 7.327], [7.431, 6.244, 1.025], [1.223, 0.075, 1.521], [5.008, 7.347, 5.003], [7.667, 6.373, 5.673]], "O": [[1.477, 4.754, 9.174], [3.688, 4.063, 4.13], [9.943, 7.431, 4.887], [4.629, 0.854, 8.672], [2.667, 4.459, 6.668], [5.852, 7.805, 8.78], [1.616, 2.312, 0.343], [8.069, 3.872, 6.852], [2.467, 4.284, 1.673], [4.764, 9.828, 6.395], [7.215, 1.635, 5.855], [1.426, 7.387, 1.311], [2.266, 6.479, 5.147], [1.151, 8.086, 6.895], [3.212, 8.851, 4.284], [9.817, 1.681, 6.009], [8.591, 3.339, 4.376], [1.246, 8.855, 9.286], [8.166, 6.288, 8.232], [6.471, 5.364, 3.638], [10.095, 2.399, 2.535], [5.328, 4.828, 6.005], [6.045, 4.94, 9.097], [6.698, 2.451, 9.359], [7.143, 0.035, 9.059], [6.685, 8.936, 1.649], [3.452, 8.231, 8.053], [0.853, 2.846, 7.785], [9.652, 0.379, 8.221], [3.775, 3.619, 9.584], [8.512, 4.243, 9.584], [8.258, 7.647, 3.126]], "Si": [[5.889, 1.025, 9.688], [4.707, 4.881, 10.081], [4.373, 7.814, 9.365], [0.743, 8.763, 0.732], [8.515, 2.525, 2.963], [3.915, 1.001, 7.167], [4.727, 9.1, 4.904], [7.169, 0.396, 4.715], [3.083, 7.211, 1.246], [6.286, 0.265, 2.359], [3.711, 4.758, 2.633], [2.031, 8.94, 7.908], [3.399, 7.203, 4.267], [6.719, 4.956, 2.097], [7.995, 2.916, 0.246], [8.586, 5.508, 6.846], [0.455, 1.522, 1.239], [7.908, 7.878, 1.545], [6.098, 5.999, 5.09], [8.734, 0.058, 9.568], [2.262, 3.781, 0.131], [0.907, 6.848, 5.923], [7.545, 5.582, 9.535], [3.914, 3.878, 5.776], [8.513, 2.636, 5.811], [0.621, 1.306, 7.351], [1.316, 4.387, 7.574], [8.363, 7.736, 4.767]]}}, "structure_relaxed_by_dft": {"cubic_cell_side_angstrom": 10.095, "positions_angstrom": {"Mg": [[6.606, 8.847, 7.396], [6.034, 3.378, 7.521], [3.346, 0.342, 1.193]], "N": [[5.642, 0.005, 3.941], [5.386, 1.042, 1.181], [3.836, 8.629, 0.665], [9.093, 8.733, 0.52], [3.787, 6.284, 10.013], [4.352, 2.457, 6.516], [0.222, 5.463, 6.695], [7.672, 9.088, 5.538], [3.514, 6.464, 2.743], [8.958, 1.534, 0.406], [7.723, 1.009, 3.193], [5.113, 4.531, 1.6], [7.659, 3.508, 1.857], [2.195, 0.481, 7.362], [7.398, 6.255, 1.024], [1.25, 0.126, 1.436], [5.0, 7.328, 4.999], [7.68, 6.35, 5.646]], "O": [[1.48, 4.829, 9.147], [3.696, 4.075, 4.128], [9.94, 7.46, 4.864], [4.673, 0.847, 8.635], [2.704, 4.518, 6.677], [5.869, 7.758, 8.781], [1.463, 2.442, 0.299], [8.081, 3.857, 6.863], [2.471, 4.304, 1.667], [4.744, 9.815, 6.374], [7.193, 1.635, 5.862], [1.452, 7.436, 1.393], [2.252, 6.483, 5.096], [1.166, 8.085, 6.867], [3.231, 8.838, 4.249], [9.799, 1.651, 6.055], [8.595, 3.319, 4.395], [1.253, 8.742, 9.286], [8.154, 6.269, 8.21], [6.421, 5.36, 3.629], [0.005, 2.391, 2.567], [5.346, 4.804, 6.012], [6.019, 4.929, 9.095], [6.683, 2.447, 9.35], [7.164, 0.018, 9.074], [6.691, 8.951, 1.62], [3.483, 8.233, 8.042], [0.921, 2.87, 7.748], [9.703, 0.41, 8.294], [3.735, 3.613, 9.573], [8.47, 4.245, 9.587], [8.226, 7.653, 3.133]], "Si": [[5.893, 1.008, 9.691], [4.673, 4.871, 10.075], [4.384, 7.804, 9.363], [0.767, 8.766, 0.734], [8.519, 2.514, 2.975], [3.906, 0.981, 7.155], [4.731, 9.076, 4.894], [7.158, 0.386, 4.724], [3.097, 7.23, 1.24], [6.308, 0.264, 2.36], [3.724, 4.77, 2.624], [2.038, 8.903, 7.922], [3.404, 7.198, 4.241], [6.702, 4.949, 2.098], [7.964, 2.917, 0.263], [8.594, 5.491, 6.825], [0.439, 1.56, 1.237], [7.896, 7.887, 1.552], [6.093, 5.997, 5.094], [8.745, 0.07, 9.612], [2.228, 3.838, 0.12], [0.906, 6.86, 5.886], [7.516, 5.596, 9.529], [3.918, 3.885, 5.77], [8.509, 2.606, 5.825], [0.648, 1.317, 7.379], [1.341, 4.424, 7.563], [8.357, 7.744, 4.764]]}}, "run_times": ["a learned potential's quench at 7 K/ps in LAMMPS, 4 melts to a run, 4 runs (396 to 403 atoms): 5,162 to 5,450 s each on 4 vCPUs (AMD EPYC).", "a learned potential's quench of 6 small cells in LAMMPS (81 atoms): 233 s on 4 vCPUs (AMD EPYC).", "r²SCAN relaxation, 6 runs (79 to 81 atoms): 23 to 66 s each on 16 vCPUs (AMD EPYC, Intel Xeon).", "r²SCAN single point, 6 runs (79 to 81 atoms): 8 to 22 s each on 16 vCPUs (AMD EPYC, Intel Xeon).", "HSE06 single point, 6 runs (79 to 81 atoms): 31 to 85 s each on 16 vCPUs (AMD EPYC, Intel Xeon)."]}